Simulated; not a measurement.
{"series": "Adsorption of pyridine on β-Ga₂O₃(010)", "what_changes": "how the surface is ended", "about": "These values are gathered from the members' own records, and the series may have further members that aren't given here. A pair of members is compared in the methods that have both. The methods disagree on it if two put it in opposite orders, each by more than any stated margin, and it's otherwise too close to tell if one is within that margin. Signs are counted likewise. A percentage is null where the mean size is within the margin. Agreement between methods doesn't show that they're right.", "quantities": [{"quantity": "adsorption energy, in eV", "methods_and_checks": ["Plane-wave PAW DFT, with one adsorbate in a periodic slab's cell. A learned potential proposed the poses, r²SCAN+rVV10 relaxed the best, and the other functionals took its lowest structure, which they relaxed again on metals and left as it was elsewhere, so another form may be lower in them. Each value is for the lowest structure found in which the adsorbate stays whole, counted from the clean slab and the free adsorbate, and is negative for binding. A member that reacted in every start, or in effect in its lowest structure, is missing. Reactions weren't searched for and no barrier was calculated, so a member with no remark on a lower product may be only metastable too. Members can also differ in their cell, as each one's coverage shows, and unlike surfaces in their slab's thickness and in how fully they're ended."], "members": [{"member": "bare β-Ga₂O₃(010)", "note": "0.7 per nm²; N bonded to the surface's Ga at 2.02 Å; counted from a metastable form of the clean slab", "r²SCAN+rVV10": -2.17, "rev-vdW-DF2": -1.9, "RPBE-D3": -1.72, "HSE06-D3": -2.12, "ωB97M-V": -2.17}, {"member": "fluorinated β-Ga₂O₃(010), with 2.9 terminal F and 8.7 bridging F per nm²", "note": "0.7 per nm²; N bonded to the surface's Ga at 2.00 Å; counted from a metastable form of the clean slab; its class is unchecked against measurements", "r²SCAN+rVV10": -2.16, "rev-vdW-DF2": -1.94, "RPBE-D3": -1.74, "HSE06-D3": -2.07, "ωB97M-V": -2.12}, {"member": "hydroxylated β-Ga₂O₃(010), with 5.8 terminal OH and 5.8 bridging OH per nm²", "note": "0.7 per nm²; N bonded to the surface's Ga at 2.18 Å; counted from a metastable form of the clean slab; its class is unchecked against measurements", "r²SCAN+rVV10": -1.39, "rev-vdW-DF2": -1.16, "RPBE-D3": -1.13, "HSE06-D3": -1.3, "ωB97M-V": -1.39}], "agreement": {"margin": 0.05, "all methods": {"on_each_member's_sign": {"agree": 3, "disagree": 0}, "on_each_pair's_order": {"agree": 2, "disagree": 0, "too_close_to_tell": 1}}, "rev-vdW-DF2 against r²SCAN+rVV10": {"on_each_member's_sign": {"agree": 3, "disagree": 0}, "on_each_pair's_order": {"agree": 2, "disagree": 0, "too_close_to_tell": 1}, "mean_difference": 0.24, "mean_absolute_difference_as_percent_of_the_mean_size": 12.6, "mean_absolute_difference_in_changes_between_members_as_percent_of_their_mean_size": 6.4}, "RPBE-D3 against r²SCAN+rVV10": {"on_each_member's_sign": {"agree": 3, "disagree": 0}, "on_each_pair's_order": {"agree": 2, "disagree": 0, "too_close_to_tell": 1}, "mean_difference": 0.377, "mean_absolute_difference_as_percent_of_the_mean_size": 19.8, "mean_absolute_difference_in_changes_between_members_as_percent_of_their_mean_size": 24.4}, "HSE06-D3 against r²SCAN+rVV10": {"on_each_member's_sign": {"agree": 3, "disagree": 0}, "on_each_pair's_order": {"agree": 2, "disagree": 0, "too_close_to_tell": 1}, "mean_difference": 0.0767, "mean_absolute_difference_as_percent_of_the_mean_size": 4.0, "mean_absolute_difference_in_changes_between_members_as_percent_of_their_mean_size": 5.1}, "ωB97M-V against r²SCAN+rVV10": {"on_each_member's_sign": {"agree": 3, "disagree": 0}, "on_each_pair's_order": {"agree": 2, "disagree": 0, "too_close_to_tell": 1}, "mean_difference": 0.0133, "mean_absolute_difference_as_percent_of_the_mean_size": 0.7, "mean_absolute_difference_in_changes_between_members_as_percent_of_their_mean_size": 5.1}}}]}